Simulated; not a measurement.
{"formula": "RbLa2Cl8", "space_group": "Cmmm", "property": "magnetic ground state among collinear orders", "method": {"name": "r²SCAN+rVV10", "program": "dft", "known_error": "On oxides and halides that come out as metals without a U in our tests, it told rightly whether a magnet has a net moment or is an antiferromagnet in 25 of 44, and gave moments to 32 of 38 that have no magnetic order. Its competing phases and elements may have used any of our builds. Put on one zero, their energies agreed within 0.13 meV per atom in nine of ten, but about one magnetic run in fifty ended in another state."}, "caution": "Some of these results are doubtful; see the notes after them.", "structure": {"cell": {"a": 8.727, "b": 13.722, "c": 5.394}, "sites": [["Rb", "2a", 0, 0, 0], ["La", "4j", 0, 0.303, 0.5], ["Cl", "4i", 0, 0.253, 0], ["Cl", "4l", 0, 0.5, 0.244], ["Cl", "8q", 0.1915, 0.1313, 0.5]], "relaxed_in": "r²SCAN+rVV10", "starting_structure": "a guess, made by putting other elements into a known structure and scaling its cell"}, "values": {"magnetic_order": "none", "kind_of_order_is_decided_in_this_method": true, "net_moment_μB_per_formula_unit": 0.0}, "ground_state": {"method": "r²SCAN+rVV10", "program": "dft", "energy_above_hull_meV_per_atom": 57}, "notes_on_the_results": {"notes": ["No lower state came from starting with parallel spins. The first, coarse run had moments, which died in the relaxation.", "The ground state's Fermi level lies about 1.2 eV below a gap of about 2.9 eV, with 1 hole between them for every 11 atoms.", "In our runs, under 1% of the halogen-rich crystals that began from a measured structure were metals without moments. So the real crystal may distort, split its valences or take moments, and have a gap, though HSE06 seldom opened one in such a metal's own structure."]}}